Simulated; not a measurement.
{"material": "Fm-3m CaF₂(110) on Pm-3m LaAlO₃(110)", "family": "junctions of semiconductors and insulators", "design": {"substrate": "LaAlO3 Pm-3m", "film": "CaF2", "fit": 1}, "method": "One abrupt interface between two stoichiometric slabs in vacuum, at 0 K, with the film strained to the substrate. Indices are on the axes of each space group's standard setting. Each crystal was relaxed beforehand in r²SCAN+rVV10 in VASP. The learned potential PET-MAD ranked its faces and endings, and with D3 chose the arrangement, and but for magnetic metals and some other magnets set the film's thinning and inner displacements and each slab's far face, which DFT holds as they are. r²SCAN+rVV10 in our DFT code (PAW, 480 eV, dipole correction) relaxed up to 6 Å on each side of the interface, and the same atoms of each slab alone, for up to three pairs of endings. The values are those of the pair with the highest work of separation less the cost of its two cuts, which is the potential's less what the bare slabs gain in DFT. Band edges are those of the unstrained bulk crystals in HSE06, plus any spin–orbit shift from r²SCAN in VASP, lined up by the atoms' potentials in each slab's middle, and followed to the interface along any field there.", "check_against_measurements": {"summary": "The valence offsets were compared with published measurements on 103 pairs, whatever face was measured, and the conduction offsets on 40, many of them derived from measured gaps. They were 0.91 and 0.93 eV off (root mean square). Half of the valence offsets were within 0.38 eV, but 19 missed by over 1 eV, and the worst by 3.9 eV. Sorted afterwards, those with a face that is said to be made neutral by a partly filled plane, or with a warning of a field, did no better than predicting no change, and those with a gap of over 6 eV were about 1.2 eV off. The work and the dipole are unchecked. About a fifth of the library was added after this comparison: most of its magnets, ordered alloys and semimetals, every crystal of over 24 atoms, and those with Pr, Nd or a noble gas.", "properties": {"valence offset": {"bar": "missed, with a mean error in a change of 0.92 eV, against a bar of 0.35 and 1.76 for predicting no change", "least_change_taken_as_resolved": "0.95 eV"}, "conduction offset": {"bar": "missed, with a mean error in a change of 0.70 eV, against a bar of 0.35 and 1.42 for predicting no change", "least_change_taken_as_resolved": "0.95 eV"}}}, "known_limit": "Our DFT code often warns that a k-mesh, which is shifted off Γ, lacks the crystal's symmetry. For 107 bulk crystals with that warning, the HSE06 gaps were within 0.1 eV of VASP's. Its effect on the slabs is untested.", "warnings": ["Nothing tests how far the two crystals would react in time, or whether this interface could be grown. Other faces, endings or oxygen contents can give very different values."], "caution": "Some of these results are doubtful; see the notes after them.", "substrate": {"formula": "LaAlO3", "space_group": "Pm-3m", "lattice_lengths_A": [3.775, 3.775, 3.775], "face": "(110)", "cells_in_the_ending": 1, "outer_planes_before_relaxing": "O, LaAlO at 1.3 Å, O₂ at 2.7 Å (the cut goes through a plane of O₂, and leaves it partly filled, with O)", "on_the_relaxed_bare_face": "each element's outermost atom lies at a depth of 0.0 Å for O, 0.9 Å for La and 1.1 Å for Al", "hse06_gap_eV": 4.87, "r2scan_rvv10_gap_without_spin_orbit_coupling_eV": 4.0, "spin_orbit_coupling_included": true, "bare_ionisation_energy_eV": 7.39, "bare_electron_affinity_eV": 2.52}, "film": {"formula": "CaF2", "space_group": "Fm-3m", "lattice_lengths_A": [5.427, 5.427, 5.427], "face": "(110)", "cells_in_the_ending": 1, "outer_planes_before_relaxing": "CaF₂, CaF₂ at 1.9 Å", "on_the_relaxed_bare_face": "each element's outermost atom lies at a depth of 0.0 Å for F and 0.2 Å for Ca", "note": "The lattice lengths are the unstrained crystal's, and the bare levels the strained film's.", "hse06_gap_eV": 9.49, "r2scan_rvv10_gap_without_spin_orbit_coupling_eV": 7.94, "spin_orbit_coupling_included": false, "bare_ionisation_energy_eV": 8.77, "bare_electron_affinity_eV": -0.72}, "fit": "1 cell of CaF₂(110) on 1 of LaAlO₃(110), with [1-10] along [001], in 20.2 Å² and 65 atoms; the film is strained by −1.6% and −1.6% in the plane and +1.6% along its normal", "values": {"valence_offset_eV": -2.85, "conduction_offset_eV": 1.78, "work_of_separation_J_per_m2": 1.18, "shortest_distance_across_A": 2.22, "interface_dipole_eV": -1.47, "alignment": "straddling (type I), with the lower conduction edge in LaAlO₃ and the higher valence edge in LaAlO₃"}, "standard_errors": {}, "definitions": {"valence_offset_eV": "The film's valence edge less the substrate's.", "conduction_offset_eV": "The film's conduction edge less the substrate's.", "work_of_separation_J_per_m2": "The energy to part the interface into two relaxed slabs, with the film still strained.", "shortest_distance_across_A": "The shortest distance between an atom of the substrate and one of the film.", "interface_dipole_eV": "How far joining raises the film's levels against the substrate's, from where a common vacuum level puts them."}, "search": ["the learned potential PET-MAD, with D3's dispersion, relaxed 32 placings, and has a work of separation of 1.35 J/m² for this one", "LaAlO₃ ends, before relaxing and in one cell of its face, in O, LaAlO at 1.3 Å, O₂ at 2.7 Å (the cut goes through a plane of O₂, and leaves it partly filled, with O)", "CaF₂ ends, before relaxing and in one cell of its face, in CaF₂, CaF₂ at 1.9 Å"], "other_endings": [], "bonding": "shortest distance across 2.22 Å (Ca–O, the film's atom first); contacts within 1.17 times their covalent radii and 0.7 Å of both atoms' shortest: Ca–O 5.0 per nm² at 2.22 Å, F–La 5.0 per nm² at 2.56 Å", "structure": {"cell_A": [[3.775, 0.0, 0.0], [0.0, 5.338, 0.0], [0.0, 0.0, 51.2]], "symbols": "O La Al O O O La Al O O O La Al O O O La Al O O O La Al O O O La Al O O O La Al O O Ca F F Ca F F Ca F F Ca F F Ca F F Ca F F Ca F F Ca F F Ca F F Ca F F", "substrate_atoms": 35, "positions_from_the_learned_potential_A": [[1.89, 4.32, 6.68], [0.0, 5.28, 7.64], [1.89, 2.82, 7.75], [0.0, 2.53, 7.58], [1.89, 1.28, 8.89], [1.89, 3.9, 9.2], [3.77, 2.65, 10.39], [1.89, 0.0, 10.36], [0.0, 0.02, 10.36], [1.89, 4.06, 11.77], [1.89, 1.38, 11.66], [0.0, 0.0, 13.04], [1.89, 2.67, 13.04], [0.0, 2.67, 13.04], [1.89, 1.33, 14.37], [1.89, 4.0, 14.37], [0.0, 2.67, 15.71], [1.89, 0.0, 15.71], [0.0, 0.0, 15.71], [1.89, 4.0, 17.04], [1.89, 1.33, 17.04], [0.0, 0.0, 18.38], [1.89, 2.67, 18.38], [0.0, 2.67, 18.38], [1.89, 1.39, 19.76], [1.89, 4.07, 19.62], [3.77, 2.65, 21.02], [1.89, 5.34, 21.05], [3.77, 0.02, 21.02], [1.89, 3.87, 22.17], [1.89, 1.21, 22.56], [0.0, 5.29, 23.87], [1.89, 2.78, 23.59], [0.0, 2.55, 23.71], [1.89, 4.18, 24.75], [3.77, 1.87, 44.34], [1.89, 0.58, 44.52], [1.89, 3.15, 44.51], [1.88, 4.54, 42.62], [3.77, 3.2, 42.53], [3.77, 0.54, 42.53], [3.77, 1.87, 40.58], [1.88, 0.52, 40.61], [1.88, 3.22, 40.61], [1.88, 4.54, 38.65], [3.77, 3.19, 38.65], [3.77, 0.55, 38.65], [3.77, 1.87, 36.7], [1.88, 0.52, 36.7], [1.88, 3.22, 36.7], [1.88, 4.54, 34.75], [3.77, 3.19, 34.75], [3.77, 0.55, 34.75], [3.77, 1.87, 32.8], [1.88, 0.52, 32.8], [1.88, 3.22, 32.8], [1.88, 4.53, 30.88], [3.77, 3.19, 30.87], [3.77, 0.54, 30.8], [3.77, 1.89, 28.91], [1.88, 0.53, 28.74], [1.89, 3.2, 28.99], [1.88, 4.4, 26.98], [3.77, 3.17, 27.08], [3.77, 0.41, 26.28]], "relaxed_positions_A": [[1.89, 4.32, 6.68], [0.0, 5.28, 7.64], [1.89, 2.82, 7.75], [0.0, 2.53, 7.58], [1.89, 1.28, 8.89], [1.89, 3.9, 9.2], [3.77, 2.65, 10.39], [1.89, 0.0, 10.36], [0.0, 0.02, 10.36], [1.89, 4.06, 11.77], [1.89, 1.38, 11.66], [0.0, 0.0, 13.04], [1.89, 2.67, 13.04], [0.0, 2.67, 13.04], [1.89, 1.33, 14.37], [1.89, 4.0, 14.37], [0.0, 2.67, 15.71], [1.89, 0.0, 15.71], [0.0, 0.0, 15.71], [1.89, 4.0, 17.04], [1.89, 1.33, 17.04], [0.0, 0.0, 18.38], [1.89, 2.67, 18.38], [0.0, 2.67, 18.38], [1.89, 1.4, 19.79], [1.89, 4.08, 19.64], [3.77, 2.66, 21.03], [1.89, 5.34, 21.07], [3.78, 0.03, 21.06], [1.89, 3.88, 22.2], [1.89, 1.22, 22.6], [-0.0, 5.32, 23.87], [1.89, 2.8, 23.62], [-0.0, 2.56, 23.75], [1.89, 4.2, 24.77], [3.78, 1.78, 44.28], [1.89, 0.49, 44.46], [1.89, 3.06, 44.45], [1.89, 4.45, 42.56], [3.78, 3.1, 42.47], [3.78, 0.45, 42.47], [3.77, 1.78, 40.52], [1.89, 0.43, 40.55], [1.89, 3.13, 40.55], [1.89, 4.45, 38.59], [3.77, 3.1, 38.59], [3.77, 0.46, 38.59], [3.77, 1.78, 36.64], [1.89, 0.43, 36.64], [1.89, 3.13, 36.64], [1.89, 4.45, 34.69], [3.77, 3.1, 34.69], [3.77, 0.46, 34.69], [3.77, 1.78, 32.75], [1.89, 0.43, 32.75], [1.89, 3.13, 32.75], [1.89, 4.43, 30.82], [3.77, 3.09, 30.83], [3.77, 0.45, 30.78], [3.77, 1.77, 28.84], [1.89, 0.41, 28.77], [1.89, 3.07, 28.97], [1.89, 4.33, 26.98], [3.77, 3.1, 27.08], [3.77, 0.37, 26.4]], "largest_force_eV_per_A": 0.062}, "notes_on_the_results": {"warnings": ["LaAlO₃'s bare levels, and so the dipole, are those of its partly filled plane, and may be far from a real surface's. So may the line-up, where the crystals hardly bond."]}, "run_times": ["structure search with the learned potential PET-MAD and D3 (65 atoms): 196 s on 16 vCPUs (AMD EPYC).", "r²SCAN+rVV10 potentials and edges of a bulk crystal in our DFT code, 2 runs (3 to 5 atoms): 4 to 9 s each on 16 vCPUs (AMD EPYC, Intel Xeon).", "HSE06 band edges of a bulk crystal in our DFT code, 2 runs (3 to 5 atoms): 5 s each on 16 vCPUs (AMD EPYC, Intel Xeon).", "r²SCAN+rVV10 relaxation of a slab in our DFT code, 3 runs (30 to 65 atoms): 24 to 147 s each on 16 vCPUs (AMD EPYC).", "r²SCAN+rVV10 single point of a slab in our DFT code, 3 runs (30 to 65 atoms): 15 to 39 s each on 16 vCPUs (AMD EPYC, Intel Xeon)."]}